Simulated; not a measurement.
{"series": "Defects between the sites in diamond, at the charge -1", "what_changes": "the guest", "about": "These values are gathered from the members' own records, and the series may have further members that aren't given here. A pair of members is compared in the methods that have both. The methods disagree on it if two put it in opposite orders, each by more than any stated margin, and it's otherwise too close to tell if one is within that margin. Signs are counted likewise. A percentage is null where the mean size is within the margin. Agreement between methods doesn't show that they're right.", "quantities": [{"quantity": "the relaxation volume with the Fermi level tied to the valence band's edge, in Å³", "methods_and_checks": ["Plane-wave PAW DFT, from supercells' stresses, with each method on its own lattice. Against measurements, and as a share of their mean size, HSE06 missed the volumes of 12 dopants in Si, Ge, GaAs and diamond by 20% on average, the pressure shifts of 16 levels in Si, Ge, GaAs and InP by 19%, and the traceless dipoles of 6 defects in Si and diamond by 26%, with every clear sign right. Most of those levels' shifts are largely the band's own. No other host was checked, and so no oxide or nitride."], "members": [{"member": "an interstitial C", "HSE06": 10.7, "DD-r²SCAN": 10.9, "r²SCAN": 11.1}, {"member": "an interstitial H", "HSE06": 5.3, "DD-r²SCAN": 5.4, "r²SCAN": 5.5, "HSEsol": 5.3}, {"member": "an interstitial N", "HSE06": 9.9, "DD-r²SCAN": 10.0, "r²SCAN": 10.3}], "agreement": {"margin": 0.7, "all methods": {"on_each_member's_sign": {"agree": 3, "disagree": 0}, "on_each_pair's_order": {"agree": 3, "disagree": 0}}, "DD-r²SCAN against HSE06": {"on_each_member's_sign": {"agree": 3, "disagree": 0}, "on_each_pair's_order": {"agree": 3, "disagree": 0}, "mean_difference": 0.133, "mean_absolute_difference_as_percent_of_the_mean_size": 1.5, "mean_absolute_difference_in_changes_between_members_as_percent_of_their_mean_size": 1.9}, "r²SCAN against HSE06": {"on_each_member's_sign": {"agree": 3, "disagree": 0}, "on_each_pair's_order": {"agree": 3, "disagree": 0}, "mean_difference": 0.333, "mean_absolute_difference_as_percent_of_the_mean_size": 3.9, "mean_absolute_difference_in_changes_between_members_as_percent_of_their_mean_size": 3.7}}}]}